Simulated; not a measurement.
{"material": "amorphous Ge₂₁Sb₁₅S₆₄", "family": "chalcogenide glasses", "design": {"Ge": 21, "As": 0, "Sb": 15, "Si": 0, "Ga": 0, "chalcogens": {"S": 100}}, "nominal_atomic_percent": {"Ge": 21, "Sb": 15, "S": 64.0}, "method": "One small cell of this glass, which a learned potential quenched from the melt. r²SCAN-D3 in the DFT code relaxed the atoms without spin, in a cell whose volume the potential had set, and HSE06 was run on the result. A gap lies between a cell's highest filled and lowest empty levels at Γ. The gap without tail states leaves about four orbitals per hundred atoms out of each band. The formation energy is from the elements' crystals, with no correction. The quench is many orders of magnitude faster than any real melt's, and the glass has no hydrogen or pores, so a deposited film may be denser or lighter. This composition may crystallise or unmix when it is really melted. In tests r²SCAN-D3 lowered the potential's resting cells by 20 to 75 meV/atom, so the potential's structures are approximate.", "check_against_measurements": "None of these values has been checked against measurements.", "atoms_in_the_cell": {"Ge": 17, "S": 51, "Sb": 12}, "shows_crystalline_order": false, "formation_energy_ev_per_atom": -0.261, "r2scan_gap_ev": 1.197, "r2scan_gap_without_tail_states_ev": 2.322, "hse06_gap_ev": 1.596, "hse06_gap_without_tail_states_ev": 2.927, "relaxation": {"converged": true, "steps": 31, "energy_change_ev": -2.658, "largest_force_left_ev_per_angstrom": 0.024}, "structure_from_the_learned_potential": {"cubic_cell_side_angstrom": 13.303, "positions_angstrom": {"Ge": [[5.495, 10.886, 11.261], [12.644, 3.396, 2.675], [10.529, 8.171, 4.154], [1.812, 4.633, 1.562], [6.335, 7.639, 11.362], [1.808, 9.777, 6.771], [0.143, 13.291, 2.094], [9.805, 4.514, 4.434], [12.795, 8.202, 11.778], [12.094, 9.976, 1.514], [10.531, 13.027, 8.58], [7.245, 6.901, 4.458], [6.757, 13.028, 12.903], [2.767, 6.735, 12.119], [3.799, 12.589, 6.076], [3.056, 10.908, 9.057], [10.103, 3.287, 7.746]], "S": [[6.744, 1.542, 6.686], [9.461, 1.62, 9.1], [3.778, 3.636, 1.592], [3.884, 12.864, 8.325], [7.592, 4.704, 4.178], [0.634, 7.992, 6.18], [10.822, 6.279, 5.456], [3.152, 4.684, 11.38], [2.082, 11.386, 5.235], [10.636, 4.327, 2.376], [12.699, 1.41, 3.685], [11.717, 6.523, 12.763], [1.346, 7.65, 10.609], [3.423, 1.288, 5.172], [7.141, 7.657, 6.552], [0.869, 10.753, 8.572], [2.364, 0.058, 1.954], [12.086, 7.964, 2.554], [0.883, 4.8, 3.638], [12.179, 0.147, 0.288], [0.268, 3.317, 0.625], [4.632, 7.834, 12.796], [10.909, 9.83, 5.583], [8.98, 11.392, 8.407], [5.229, 7.283, 3.552], [3.918, 6.72, 5.052], [3.774, 9.262, 7.718], [1.705, 6.731, 0.786], [5.609, 11.637, 5.232], [8.237, 7.861, 12.566], [6.384, 10.849, 0.015], [6.396, 5.682, 10.304], [11.547, 4.672, 8.769], [11.149, 8.723, 10.232], [12.948, 11.325, 3.071], [10.395, 2.701, 5.593], [6.391, 9.355, 9.9], [8.905, 0.304, 12.645], [0.56, 2.884, 6.573], [11.76, 13.202, 6.745], [10.005, 10.506, 0.914], [9.086, 12.812, 4.972], [11.617, 12.272, 10.387], [3.272, 10.67, 11.244], [4.08, 3.052, 8.58], [8.242, 4.531, 7.704], [5.964, 13.025, 10.812], [8.545, 8.158, 3.14], [0.105, 1.587, 9.682], [5.731, 1.08, 1.029], [0.149, 9.94, 13.03]], "Sb": [[9.179, 6.76, 7.649], [3.396, 1.575, 0.255], [9.778, 10.821, 11.039], [6.833, 0.385, 4.531], [0.59, 3.825, 8.804], [1.789, 7.566, 4.086], [4.151, 5.454, 9.247], [10.049, 12.941, 1.432], [4.86, 3.019, 6.242], [9.826, 6.603, 11.181], [8.605, 10.623, 5.95], [0.683, 0.583, 7.52]]}}, "structure_relaxed_by_dft": {"cubic_cell_side_angstrom": 13.303, "positions_angstrom": {"Ge": [[5.322, 11.158, 11.339], [12.63, 3.228, 3.228], [10.794, 8.005, 4.33], [1.767, 4.716, 1.789], [6.094, 7.787, 11.239], [1.866, 9.742, 6.727], [0.222, 13.149, 2.135], [9.821, 4.41, 4.311], [12.601, 8.043, 11.711], [11.979, 9.9, 1.455], [10.687, 13.219, 8.734], [7.18, 7.03, 4.691], [6.61, 13.221, 12.992], [2.592, 6.723, 12.046], [3.961, 12.458, 6.098], [2.911, 10.952, 9.081], [10.051, 3.422, 7.79]], "S": [[6.975, 1.211, 6.971], [9.753, 1.83, 9.343], [3.75, 3.738, 1.902], [3.871, 12.818, 8.306], [7.661, 4.945, 4.072], [0.97, 7.927, 5.917], [11.173, 5.994, 5.173], [3.059, 4.689, 11.316], [2.283, 11.296, 5.164], [10.39, 3.505, 2.4], [12.752, 0.947, 3.846], [11.521, 6.411, 12.569], [1.202, 7.668, 10.53], [3.805, 1.189, 5.187], [6.541, 7.361, 6.779], [0.783, 10.773, 8.422], [2.432, 13.168, 1.83], [11.91, 7.877, 2.417], [1.036, 5.557, 3.734], [12.257, 0.181, 0.325], [0.371, 3.197, 1.038], [4.404, 7.915, 12.694], [11.252, 9.6, 5.807], [8.988, 11.694, 8.541], [5.608, 7.663, 3.262], [4.082, 6.449, 3.967], [3.732, 9.264, 7.879], [1.561, 6.687, 0.693], [5.797, 11.414, 5.392], [8.007, 7.774, 12.387], [6.032, 11.077, 0.138], [6.182, 5.912, 10.084], [11.551, 4.869, 8.613], [11.037, 8.656, 10.059], [13.13, 11.054, 2.929], [10.277, 2.69, 5.69], [6.256, 9.669, 9.955], [8.809, 0.286, 12.699], [0.622, 3.097, 6.347], [11.726, 13.198, 6.831], [9.937, 10.604, 0.953], [9.149, 12.216, 4.814], [11.635, 12.28, 10.536], [3.09, 10.987, 11.267], [4.419, 2.998, 8.709], [8.154, 4.53, 7.993], [5.955, 13.239, 10.852], [8.638, 8.567, 3.859], [0.37, 1.668, 9.508], [5.685, 1.352, 1.07], [13.265, 9.777, 12.934]], "Sb": [[8.791, 6.912, 7.723], [3.231, 1.786, 0.463], [9.71, 10.806, 10.808], [7.013, 0.136, 4.741], [0.556, 3.939, 8.606], [2.061, 7.795, 3.639], [3.965, 5.372, 9.111], [10.113, 13.064, 1.452], [5.28, 2.854, 6.383], [9.502, 6.627, 10.773], [8.856, 10.189, 6.12], [0.725, 0.791, 7.217]]}}, "run_times": ["a learned potential's quench at 0.5 K/ps in LAMMPS, 4 melts to a run, 4 runs (400 atoms): 5,657 to 7,859 s each on 4 vCPUs (AMD EPYC).", "a learned potential's quench of 6 small cells in LAMMPS (80 atoms): 270 s on 4 vCPUs (AMD EPYC).", "r²SCAN-D3 relaxation, 6 runs (80 to 81 atoms): 105 to 538 s each on 16 vCPUs (Intel Xeon).", "r²SCAN-D3 single point, 6 runs (80 to 81 atoms): 6 to 13 s each on 16 vCPUs (AMD EPYC, Intel Xeon).", "HSE06 single point, 6 runs (80 to 81 atoms): 17 to 56 s each on 16 vCPUs (AMD EPYC, Intel Xeon)."]}